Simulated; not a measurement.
{"series": "Thermal ALD on Ir(111) with SiH4", "what_changes": "the metal's precursor", "about": "These values are gathered from the members' own records, and the series may have further members that aren't given here. A pair of members is compared in the methods that have both. The methods disagree on it if two put it in opposite orders, each by more than any stated margin, and it's otherwise too close to tell if one is within that margin. Signs are counted likewise. A percentage is null where the mean size is within the margin. Agreement between methods doesn't show that they're right.", "quantities": [{"quantity": "the lowest temperature at which the film grows, limited or not, in K", "methods_and_checks": ["Our own mean-field simulations of thermal ALD on one face of the film, every 25 °C from 50 to 650 °C, with rate constants from plane-wave DFT: rev-vdW-DF2's structures and vibrations, and each functional's single points. Doses are 10 Pa of the precursor for 2 s and 100 Pa of each co-reactant for 10 s. optB88-vdW is close kin to rev-vdW-DF2, and RPBE has no dispersion, which can give a molecule a false barrier to landing. The model has only the film's own surface and buries free carbon only where a quantity says so, so it can miss the decomposition that ends a real window. It assumes that by-products never return, so that an uphill cycle can run, that a dose of Si or B limits itself, and that just one layer of a compound film can react in a cycle, and mixes freely. It also assumes that H and a co-reactant's own species don't crowd the precursor's, though in DFT's layers they do. Many windows rest on that, so a note gives rev-vdW-DF2's value with shared crowding where it differs. Each cycle has its own list of steps, whose choice can change a carbon-bearing precursor's growth hundreds of times, and decide whether there is any. A full layer can jam, since a step's products need their whole size in it, which can give a false lack of growth. Growth can be very sensitive to those sizes: making one residue 7% smaller cut one cycle's a hundredfold, and giving fragments that differ only in H their own sizes, in place of one, moved some onsets by over 200 K, in several functionals alike. Growth counts as the film's where it's near its composition, the precursor doesn't go on depositing with its residues, and no one foreign solid stays favoured, with over one atom a nm² of its foreign elements on the face, through all the doses (in unlimited growth, the precursor's) of the last cycle, or of most of the last ones where they swing. One usually is after some dose, so a real film may be impure. Growth doesn't count as self-limited where a longer dose of the precursor, or of a co-reactant with Al or Zn, was found to raise the deposit steeply, to several layers. All four functionals put every checked deposition from a halide, a carbonyl or RuO4 too far uphill, by about half of its enthalpy's mean size, so a lack of growth, or etching, may be false even where they agree. This model missed our pass mark against published processes (70% of each outcome right, and temperatures within 50 K, better than guessing their median and 75% in order). So did an earlier version, whose cases guided its changes. It ran at its own doses, on flat faces, and is fitted to no case, but wasn't built blind to any. Growth counted, self-limited or not, at any temperature that the paper tried, unless one foreign solid stayed favoured. The figures are rev-vdW-DF2's. Its new cases are too few for a pass. Of 6 processes that grew the metal, it grew it in 3, but all of those are just old cases with one more dose. In 6 that grew an oxide or a nitride, it grew no metal, but nothing else either. For 7 precursors, its temperatures of decomposition were a mean 219 K from the published ones (42% of the absolute temperature; +162 K with its sign), or 120 K (23%; +40 K) if their carbon can become graphite, against 85 K for guessing their median. Many of the published ones are only upper bounds, and one is disputed. On the old cases, which are no test of the changes, it grew the metal in 19 of the 24 that did (RPBE in 4, and rev-vdW-DF2 in 2 if every adsorbate crowds every other), and wrongly in 3 of the 11 that didn't. It was off by 78 K (16%; +58 K) in 18 lowest reported temperatures of growth, against 47 K for guessing, and by 267 K (50%; +255 K) in 8 of decomposition, or 126 K (24%; +37 K) with graphite, against 86 K. Temperatures outside 50 to 650 °C count as those ends, and without graphite 9 of the 15 precursors didn't decompose below 650 °C. Most of the processes that grew the metal burn the ligands of Ru, Rh or Ir, and none confirms the model's growth from a chloride, or of a silicide or an aluminide. The model also missed our pass mark on published processes for Co, Cu, Ni, Pt, W and four nitrides, with no silicide or aluminide among them. They were listed beforehand, but the model was then changed after runs on closely related cycles, and a few weren't calculated. In rev-vdW-DF2 it grew the metal in 13 of 15 that did (7 if every adsorbate crowds every other, and 4 in RPBE), though two of those were only a Cu precursor's own decomposition. The count stayed at 13 until more of nitrogen's steps were added, which made it 14, but that came after these results had been seen, so the gain is no test. It grew the metal in just 2 of 12 more that had been set aside as poorer tests. It grew a conducting nitride in 2 of 10 that did, and only from 450 °C. Of 28 that gave an oxide, another nitride or nothing, it wrongly grew the conductor in 11 (4 with that crowding), and nothing in 14. With O₂ or O₃ as the only co-reactant, all 12 processes of Co, Cu, Ni and W really gave oxides, but it gave the metal in 7. It was off by a mean 122 K (23% of the absolute temperature; +89 K with its sign) in 11 lowest reported temperatures of growth, most of all on the nitrides, against 79 K for guessing their median. In 11 temperatures of decomposition, many only bounds and none on Cu or Ni, it was off by 264 K (51%; +264 K), or 135 K (26%; +84 K) with graphite, against 66 K. Those figures count as 650 °C the 2 that didn't grow below that, and the 7 that didn't decompose (1 with graphite)."], "members": [{"member": "Ir(C2H4)2(acac)", "note": "None up to 923 K in rev-vdW-DF2, r²SCAN+rVV10, optB88-vdW and RPBE. The cycles already deposit from 623 K in rev-vdW-DF2 (solid Si), 623 K in r²SCAN+rVV10 (solid Si) and 573 K in optB88-vdW (solid Si), and only the favouring of that solid keeps this from counting. How much of it would form wasn't calculated. The precursor's carbon has no sink in the model's main runs, so any that stays shuts the face, and limits the growth by assumption. A lack of deposition by the precursor alone, or a window's upper end, is therefore no sign that it's stable. In the other limit, if its carbon can also become graphite with no barrier, which may be too easy, the precursor alone first goes on depositing at 150 °C in rev-vdW-DF2. Only bare C atoms and chains become graphite, so any other fragments can jam the face, and delay that by over 100 K."}, {"member": "Ir(Me-amd)(CO)2", "note": "None up to 923 K in rev-vdW-DF2, r²SCAN+rVV10, optB88-vdW and RPBE. The cycles already deposit from 448 K in rev-vdW-DF2 (solid Si), 548 K in r²SCAN+rVV10 (solid Si), 448 K in optB88-vdW (solid Si) and 473 K in RPBE (solid Si), and only the favouring of that solid keeps this from counting. How much of it would form wasn't calculated. The precursor's carbon has no sink in the model's main runs, so any that stays shuts the face, and limits the growth by assumption. A lack of deposition by the precursor alone, or a window's upper end, is therefore no sign that it's stable. In the other limit, if its carbon can also become graphite with no barrier, which may be too easy, the precursor alone first goes on depositing at 175 °C in rev-vdW-DF2. Only bare C atoms and chains become graphite, so any other fragments can jam the face, and delay that by over 100 K. Growth counts as self-limited at 650 °C in RPBE, though it's unlimited at a lower temperature. Only thresholds tell the two apart, so it may still rise in step with the dose."}, {"member": "Ir(acac)(CO)2", "note": "None up to 923 K in rev-vdW-DF2, r²SCAN+rVV10, optB88-vdW and RPBE. The cycles already deposit from 548 K in rev-vdW-DF2 (solid Si), 598 K in r²SCAN+rVV10 (solid Si) and 573 K in optB88-vdW (solid Si), and only the favouring of that solid keeps this from counting. How much of it would form wasn't calculated. The precursor's carbon has no sink in the model's main runs, so any that stays shuts the face, and limits the growth by assumption. A lack of deposition by the precursor alone, or a window's upper end, is therefore no sign that it's stable. In the other limit, if its carbon can also become graphite with no barrier, which may be too easy, the precursor alone first goes on depositing at 175 °C in rev-vdW-DF2. Only bare C atoms and chains become graphite, so any other fragments can jam the face, and delay that by over 100 K."}, {"member": "Ir(acac)3", "note": "None up to 923 K in rev-vdW-DF2, r²SCAN+rVV10, optB88-vdW and RPBE. The precursor's carbon has no sink in the model's main runs, so any that stays shuts the face, and limits the growth by assumption. A lack of deposition by the precursor alone, or a window's upper end, is therefore no sign that it's stable. In the other limit, if its carbon can also become graphite with no barrier, which may be too easy, the precursor alone first goes on depositing at 225 °C in rev-vdW-DF2. Only bare C atoms and chains become graphite, so any other fragments can jam the face, and delay that by over 100 K."}, {"member": "Ir(hfac)(CO)2", "note": "None up to 923 K in rev-vdW-DF2, r²SCAN+rVV10, optB88-vdW and RPBE. The precursor's carbon has no sink in the model's main runs, so any that stays shuts the face, and limits the growth by assumption. A lack of deposition by the precursor alone, or a window's upper end, is therefore no sign that it's stable. In the other limit, if its carbon can also become graphite with no barrier, which may be too easy, the precursor alone still stops up to 650 °C in rev-vdW-DF2. Other residues, or fragments that don't reach bare C, can still shut the face, so that is no sign of stability either."}, {"member": "IrCl(CO)3", "note": "With shared crowding, none. The cycles already deposit from 373 K in rev-vdW-DF2 (solid Ir3Si4), 373 K in r²SCAN+rVV10 (solid Ir3Si5), 348 K in optB88-vdW (solid Ir3Si5) and 473 K in RPBE (solid Ir3Si5), and only the favouring of that solid keeps this from counting. How much of it would form wasn't calculated. The precursor's carbon has no sink in the model's main runs, so any that stays shuts the face, and limits the growth by assumption. A lack of deposition by the precursor alone, or a window's upper end, is therefore no sign that it's stable. In the other limit, if its carbon can also become graphite with no barrier, which may be too easy, the precursor alone first goes on depositing at 200 °C in rev-vdW-DF2. Only bare C atoms and chains become graphite, so any other fragments can jam the face, and delay that by over 100 K. IrCl3 (which is assumed to be as volatile as IrI3) leaves as fast as its vapour pressure in the model allows at 525 to 600 °C in rev-vdW-DF2; 575 to 650 °C in r²SCAN+rVV10; 550 to 650 °C in optB88-vdW. That rate is an upper bound, and the pressure can be several powers of ten off, so any etching, onset or end of growth there is unsure. At 175 to 225 °C in rev-vdW-DF2; 200 to 275 °C in r²SCAN+rVV10; 150 to 225 °C in optB88-vdW growth counts as unlimited only because it's over 30 atoms a nm². It may be saturated, since one layer of Si or B can reduce about 70. Growth counts as self-limited at 225 to 250 °C in RPBE, though it's unlimited at a lower temperature. Only thresholds tell the two apart, so it may still rise in step with the dose.", "rev-vdW-DF2": 448.0, "r²SCAN+rVV10": 498.0, "optB88-vdW": 448.0, "RPBE": 548.0}, {"member": "IrCl3", "note": "With shared crowding, 548 K. The cycles already deposit from 373 K in rev-vdW-DF2 (solid Ir3Si5), 373 K in r²SCAN+rVV10 (solid Ir3Si5), 373 K in optB88-vdW (solid Ir3Si5) and 473 K in RPBE (solid Ir3Si4), and only the favouring of that solid keeps this from counting. How much of it would form wasn't calculated. At 225 °C rev-vdW-DF2 favours solid Si after SiH4, by 2.17 eV an atom. The model keeps such atoms on top, for another dose to remove, so a real film may be less pure, or that solid. In rev-vdW-DF2, if it is as volatile as IrI3, IrCl3's dose is over 10,000 times its vapour pressure at 50 to 600 °C, so it would probably just condense there. The model doesn't let it, so any growth there may be false.", "rev-vdW-DF2": 448.0, "r²SCAN+rVV10": 498.0, "optB88-vdW": 448.0, "RPBE": 573.0}, {"member": "IrF6", "note": "With shared crowding, none. At 375 °C rev-vdW-DF2 favours solid Si after SiH4, by 2.37 eV an atom. The model keeps such atoms on top, for another dose to remove, so a real film may be less pure, or that solid. IrF4 or IrF5 leaves as fast as its vapour pressure in the model allows at 100 °C in rev-vdW-DF2; 50 °C in r²SCAN+rVV10. That rate is an upper bound, and the pressure can be several powers of ten off, so any etching, onset or end of growth there is unsure. Up to 400 °C the film is etched as IrF4 in only some functionals (350 to 400 °C in RPBE), so that may be their error.", "rev-vdW-DF2": 598.0, "r²SCAN+rVV10": 673.0, "optB88-vdW": 598.0, "RPBE": 598.0}], "agreement": {"margin": 25.0, "all methods but RPBE": {"on_each_member's_sign": {"agree": 3, "disagree": 0}, "on_each_pair's_order": {"agree": 2, "disagree": 0, "too_close_to_tell": 1}}, "all methods": {"on_each_member's_sign": {"agree": 3, "disagree": 0}, "on_each_pair's_order": {"agree": 1, "disagree": 0, "too_close_to_tell": 2}}, "r²SCAN+rVV10 against rev-vdW-DF2": {"on_each_member's_sign": {"agree": 3, "disagree": 0}, "on_each_pair's_order": {"agree": 2, "disagree": 0, "too_close_to_tell": 1}, "mean_difference": 58.3, "mean_absolute_difference_as_percent_of_the_mean_size": 11.7, "mean_absolute_difference_in_changes_between_members_as_percent_of_their_mean_size": 16.7}, "optB88-vdW against rev-vdW-DF2": {"on_each_member's_sign": {"agree": 3, "disagree": 0}, "on_each_pair's_order": {"agree": 2, "disagree": 0, "too_close_to_tell": 1}, "mean_difference": 0.0, "mean_absolute_difference_as_percent_of_the_mean_size": 0.0, "mean_absolute_difference_in_changes_between_members_as_percent_of_their_mean_size": 0.0}, "RPBE against rev-vdW-DF2": {"on_each_member's_sign": {"agree": 3, "disagree": 0}, "on_each_pair's_order": {"agree": 1, "disagree": 0, "too_close_to_tell": 2}, "mean_difference": 75.0, "mean_absolute_difference_as_percent_of_the_mean_size": 15.1, "mean_absolute_difference_in_changes_between_members_as_percent_of_their_mean_size": 83.3}}}, {"quantity": "the lowest temperature at which the precursor by itself goes on depositing its metal, or a carbide, nitride, oxide or phosphide of it, in K", "methods_and_checks": ["Our own mean-field simulations of thermal ALD on one face of the film, every 25 °C from 50 to 650 °C, with rate constants from plane-wave DFT: rev-vdW-DF2's structures and vibrations, and each functional's single points. Doses are 10 Pa of the precursor for 2 s and 100 Pa of each co-reactant for 10 s. optB88-vdW is close kin to rev-vdW-DF2, and RPBE has no dispersion, which can give a molecule a false barrier to landing. The model has only the film's own surface and buries free carbon only where a quantity says so, so it can miss the decomposition that ends a real window. It assumes that by-products never return, so that an uphill cycle can run, that a dose of Si or B limits itself, and that just one layer of a compound film can react in a cycle, and mixes freely. It also assumes that H and a co-reactant's own species don't crowd the precursor's, though in DFT's layers they do. Many windows rest on that, so a note gives rev-vdW-DF2's value with shared crowding where it differs. Each cycle has its own list of steps, whose choice can change a carbon-bearing precursor's growth hundreds of times, and decide whether there is any. A full layer can jam, since a step's products need their whole size in it, which can give a false lack of growth. Growth can be very sensitive to those sizes: making one residue 7% smaller cut one cycle's a hundredfold, and giving fragments that differ only in H their own sizes, in place of one, moved some onsets by over 200 K, in several functionals alike. Growth counts as the film's where it's near its composition, the precursor doesn't go on depositing with its residues, and no one foreign solid stays favoured, with over one atom a nm² of its foreign elements on the face, through all the doses (in unlimited growth, the precursor's) of the last cycle, or of most of the last ones where they swing. One usually is after some dose, so a real film may be impure. Growth doesn't count as self-limited where a longer dose of the precursor, or of a co-reactant with Al or Zn, was found to raise the deposit steeply, to several layers. All four functionals put every checked deposition from a halide, a carbonyl or RuO4 too far uphill, by about half of its enthalpy's mean size, so a lack of growth, or etching, may be false even where they agree. This model missed our pass mark against published processes (70% of each outcome right, and temperatures within 50 K, better than guessing their median and 75% in order). So did an earlier version, whose cases guided its changes. It ran at its own doses, on flat faces, and is fitted to no case, but wasn't built blind to any. Growth counted, self-limited or not, at any temperature that the paper tried, unless one foreign solid stayed favoured. The figures are rev-vdW-DF2's. Its new cases are too few for a pass. Of 6 processes that grew the metal, it grew it in 3, but all of those are just old cases with one more dose. In 6 that grew an oxide or a nitride, it grew no metal, but nothing else either. For 7 precursors, its temperatures of decomposition were a mean 219 K from the published ones (42% of the absolute temperature; +162 K with its sign), or 120 K (23%; +40 K) if their carbon can become graphite, against 85 K for guessing their median. Many of the published ones are only upper bounds, and one is disputed. On the old cases, which are no test of the changes, it grew the metal in 19 of the 24 that did (RPBE in 4, and rev-vdW-DF2 in 2 if every adsorbate crowds every other), and wrongly in 3 of the 11 that didn't. It was off by 78 K (16%; +58 K) in 18 lowest reported temperatures of growth, against 47 K for guessing, and by 267 K (50%; +255 K) in 8 of decomposition, or 126 K (24%; +37 K) with graphite, against 86 K. Temperatures outside 50 to 650 °C count as those ends, and without graphite 9 of the 15 precursors didn't decompose below 650 °C. Most of the processes that grew the metal burn the ligands of Ru, Rh or Ir, and none confirms the model's growth from a chloride, or of a silicide or an aluminide. The model also missed our pass mark on published processes for Co, Cu, Ni, Pt, W and four nitrides, with no silicide or aluminide among them. They were listed beforehand, but the model was then changed after runs on closely related cycles, and a few weren't calculated. In rev-vdW-DF2 it grew the metal in 13 of 15 that did (7 if every adsorbate crowds every other, and 4 in RPBE), though two of those were only a Cu precursor's own decomposition. The count stayed at 13 until more of nitrogen's steps were added, which made it 14, but that came after these results had been seen, so the gain is no test. It grew the metal in just 2 of 12 more that had been set aside as poorer tests. It grew a conducting nitride in 2 of 10 that did, and only from 450 °C. Of 28 that gave an oxide, another nitride or nothing, it wrongly grew the conductor in 11 (4 with that crowding), and nothing in 14. With O₂ or O₃ as the only co-reactant, all 12 processes of Co, Cu, Ni and W really gave oxides, but it gave the metal in 7. It was off by a mean 122 K (23% of the absolute temperature; +89 K with its sign) in 11 lowest reported temperatures of growth, most of all on the nitrides, against 79 K for guessing their median. In 11 temperatures of decomposition, many only bounds and none on Cu or Ni, it was off by 264 K (51%; +264 K), or 135 K (26%; +84 K) with graphite, against 66 K. Those figures count as 650 °C the 2 that didn't grow below that, and the 7 that didn't decompose (1 with graphite)."], "members": [{"member": "Ir(C2H4)2(acac)", "note": "No temperature can be given in RPBE. The precursor's carbon has no sink in the model's main runs, so any that stays shuts the face, and limits the growth by assumption. A lack of deposition by the precursor alone, or a window's upper end, is therefore no sign that it's stable. In the other limit, if its carbon can also become graphite with no barrier, which may be too easy, the precursor alone first goes on depositing at 150 °C in rev-vdW-DF2. Only bare C atoms and chains become graphite, so any other fragments can jam the face, and delay that by over 100 K.", "rev-vdW-DF2": 623.0, "r²SCAN+rVV10": 648.0, "optB88-vdW": 598.0}, {"member": "Ir(Me-amd)(CO)2", "note": "With shared crowding, 398 K. The precursor's carbon has no sink in the model's main runs, so any that stays shuts the face, and limits the growth by assumption. A lack of deposition by the precursor alone, or a window's upper end, is therefore no sign that it's stable. In the other limit, if its carbon can also become graphite with no barrier, which may be too easy, the precursor alone first goes on depositing at 175 °C in rev-vdW-DF2. Only bare C atoms and chains become graphite, so any other fragments can jam the face, and delay that by over 100 K.", "rev-vdW-DF2": 523.0, "r²SCAN+rVV10": 548.0, "optB88-vdW": 448.0, "RPBE": 473.0}, {"member": "Ir(acac)(CO)2", "note": "No temperature can be given in RPBE. The precursor's carbon has no sink in the model's main runs, so any that stays shuts the face, and limits the growth by assumption. A lack of deposition by the precursor alone, or a window's upper end, is therefore no sign that it's stable. In the other limit, if its carbon can also become graphite with no barrier, which may be too easy, the precursor alone first goes on depositing at 175 °C in rev-vdW-DF2. Only bare C atoms and chains become graphite, so any other fragments can jam the face, and delay that by over 100 K.", "rev-vdW-DF2": 573.0, "r²SCAN+rVV10": 598.0, "optB88-vdW": 573.0}, {"member": "Ir(acac)3", "note": "No temperature can be given in rev-vdW-DF2, r²SCAN+rVV10, optB88-vdW and RPBE. The precursor's carbon has no sink in the model's main runs, so any that stays shuts the face, and limits the growth by assumption. A lack of deposition by the precursor alone, or a window's upper end, is therefore no sign that it's stable. In the other limit, if its carbon can also become graphite with no barrier, which may be too easy, the precursor alone first goes on depositing at 225 °C in rev-vdW-DF2. Only bare C atoms and chains become graphite, so any other fragments can jam the face, and delay that by over 100 K."}, {"member": "Ir(hfac)(CO)2", "note": "No temperature can be given in rev-vdW-DF2, r²SCAN+rVV10, optB88-vdW and RPBE. The precursor's carbon has no sink in the model's main runs, so any that stays shuts the face, and limits the growth by assumption. A lack of deposition by the precursor alone, or a window's upper end, is therefore no sign that it's stable. In the other limit, if its carbon can also become graphite with no barrier, which may be too easy, the precursor alone still stops up to 650 °C in rev-vdW-DF2. Other residues, or fragments that don't reach bare C, can still shut the face, so that is no sign of stability either."}, {"member": "IrCl(CO)3", "note": "The precursor's carbon has no sink in the model's main runs, so any that stays shuts the face, and limits the growth by assumption. A lack of deposition by the precursor alone, or a window's upper end, is therefore no sign that it's stable. In the other limit, if its carbon can also become graphite with no barrier, which may be too easy, the precursor alone first goes on depositing at 200 °C in rev-vdW-DF2. Only bare C atoms and chains become graphite, so any other fragments can jam the face, and delay that by over 100 K. IrCl3 (which is assumed to be as volatile as IrI3) leaves as fast as its vapour pressure in the model allows at 525 to 600 °C in rev-vdW-DF2; 575 to 650 °C in r²SCAN+rVV10; 550 to 650 °C in optB88-vdW. That rate is an upper bound, and the pressure can be several powers of ten off, so any etching, onset or end of growth there is unsure.", "rev-vdW-DF2": 473.0, "r²SCAN+rVV10": 523.0, "optB88-vdW": 498.0, "RPBE": 498.0}, {"member": "IrCl3", "note": "In rev-vdW-DF2, if it is as volatile as IrI3, IrCl3's dose is over 10,000 times its vapour pressure at 50 to 600 °C, so it would probably just condense there. The model doesn't let it, so any growth there may be false.", "rev-vdW-DF2": 498.0, "r²SCAN+rVV10": 548.0, "optB88-vdW": 498.0, "RPBE": 498.0}, {"member": "IrF6", "note": "None up to 923 K in rev-vdW-DF2, r²SCAN+rVV10, optB88-vdW and RPBE."}], "agreement": {"margin": 25.0, "all methods but RPBE": {"on_each_member's_sign": {"agree": 5, "disagree": 0}, "on_each_pair's_order": {"agree": 6, "disagree": 1, "too_close_to_tell": 3}}, "all methods": {"on_each_member's_sign": {"agree": 5, "disagree": 0}, "on_each_pair's_order": {"agree": 6, "disagree": 1, "too_close_to_tell": 3}}, "r²SCAN+rVV10 against rev-vdW-DF2": {"on_each_member's_sign": {"agree": 5, "disagree": 0}, "on_each_pair's_order": {"agree": 7, "disagree": 0, "too_close_to_tell": 3}, "mean_difference": 35.0, "mean_absolute_difference_as_percent_of_the_mean_size": 6.5, "mean_absolute_difference_in_changes_between_members_as_percent_of_their_mean_size": 20.0}, "optB88-vdW against rev-vdW-DF2": {"on_each_member's_sign": {"agree": 5, "disagree": 0}, "on_each_pair's_order": {"agree": 6, "disagree": 1, "too_close_to_tell": 3}, "mean_difference": -15.0, "mean_absolute_difference_as_percent_of_the_mean_size": 4.6, "mean_absolute_difference_in_changes_between_members_as_percent_of_their_mean_size": 60.0}, "RPBE against rev-vdW-DF2": {"on_each_member's_sign": {"agree": 3, "disagree": 0}, "on_each_pair's_order": {"agree": 0, "disagree": 0, "too_close_to_tell": 3}, "mean_difference": -8.33, "mean_absolute_difference_as_percent_of_the_mean_size": 5.0, "mean_absolute_difference_in_changes_between_members_as_percent_of_their_mean_size": 150.0}}}, {"quantity": "the lowest temperature at which one dose of the precursor by itself leaves a C atom a nm² in broken ligands, in K", "methods_and_checks": ["Our own mean-field simulations of thermal ALD on one face of the film, every 25 °C from 50 to 650 °C, with rate constants from plane-wave DFT: rev-vdW-DF2's structures and vibrations, and each functional's single points. Doses are 10 Pa of the precursor for 2 s and 100 Pa of each co-reactant for 10 s. optB88-vdW is close kin to rev-vdW-DF2, and RPBE has no dispersion, which can give a molecule a false barrier to landing. The model has only the film's own surface and buries free carbon only where a quantity says so, so it can miss the decomposition that ends a real window. It assumes that by-products never return, so that an uphill cycle can run, that a dose of Si or B limits itself, and that just one layer of a compound film can react in a cycle, and mixes freely. It also assumes that H and a co-reactant's own species don't crowd the precursor's, though in DFT's layers they do. Many windows rest on that, so a note gives rev-vdW-DF2's value with shared crowding where it differs. Each cycle has its own list of steps, whose choice can change a carbon-bearing precursor's growth hundreds of times, and decide whether there is any. A full layer can jam, since a step's products need their whole size in it, which can give a false lack of growth. Growth can be very sensitive to those sizes: making one residue 7% smaller cut one cycle's a hundredfold, and giving fragments that differ only in H their own sizes, in place of one, moved some onsets by over 200 K, in several functionals alike. Growth counts as the film's where it's near its composition, the precursor doesn't go on depositing with its residues, and no one foreign solid stays favoured, with over one atom a nm² of its foreign elements on the face, through all the doses (in unlimited growth, the precursor's) of the last cycle, or of most of the last ones where they swing. One usually is after some dose, so a real film may be impure. Growth doesn't count as self-limited where a longer dose of the precursor, or of a co-reactant with Al or Zn, was found to raise the deposit steeply, to several layers. All four functionals put every checked deposition from a halide, a carbonyl or RuO4 too far uphill, by about half of its enthalpy's mean size, so a lack of growth, or etching, may be false even where they agree. This model missed our pass mark against published processes (70% of each outcome right, and temperatures within 50 K, better than guessing their median and 75% in order). So did an earlier version, whose cases guided its changes. It ran at its own doses, on flat faces, and is fitted to no case, but wasn't built blind to any. Growth counted, self-limited or not, at any temperature that the paper tried, unless one foreign solid stayed favoured. The figures are rev-vdW-DF2's. Its new cases are too few for a pass. Of 6 processes that grew the metal, it grew it in 3, but all of those are just old cases with one more dose. In 6 that grew an oxide or a nitride, it grew no metal, but nothing else either. For 7 precursors, its temperatures of decomposition were a mean 219 K from the published ones (42% of the absolute temperature; +162 K with its sign), or 120 K (23%; +40 K) if their carbon can become graphite, against 85 K for guessing their median. Many of the published ones are only upper bounds, and one is disputed. On the old cases, which are no test of the changes, it grew the metal in 19 of the 24 that did (RPBE in 4, and rev-vdW-DF2 in 2 if every adsorbate crowds every other), and wrongly in 3 of the 11 that didn't. It was off by 78 K (16%; +58 K) in 18 lowest reported temperatures of growth, against 47 K for guessing, and by 267 K (50%; +255 K) in 8 of decomposition, or 126 K (24%; +37 K) with graphite, against 86 K. Temperatures outside 50 to 650 °C count as those ends, and without graphite 9 of the 15 precursors didn't decompose below 650 °C. Most of the processes that grew the metal burn the ligands of Ru, Rh or Ir, and none confirms the model's growth from a chloride, or of a silicide or an aluminide. The model also missed our pass mark on published processes for Co, Cu, Ni, Pt, W and four nitrides, with no silicide or aluminide among them. They were listed beforehand, but the model was then changed after runs on closely related cycles, and a few weren't calculated. In rev-vdW-DF2 it grew the metal in 13 of 15 that did (7 if every adsorbate crowds every other, and 4 in RPBE), though two of those were only a Cu precursor's own decomposition. The count stayed at 13 until more of nitrogen's steps were added, which made it 14, but that came after these results had been seen, so the gain is no test. It grew the metal in just 2 of 12 more that had been set aside as poorer tests. It grew a conducting nitride in 2 of 10 that did, and only from 450 °C. Of 28 that gave an oxide, another nitride or nothing, it wrongly grew the conductor in 11 (4 with that crowding), and nothing in 14. With O₂ or O₃ as the only co-reactant, all 12 processes of Co, Cu, Ni and W really gave oxides, but it gave the metal in 7. It was off by a mean 122 K (23% of the absolute temperature; +89 K with its sign) in 11 lowest reported temperatures of growth, most of all on the nitrides, against 79 K for guessing their median. In 11 temperatures of decomposition, many only bounds and none on Cu or Ni, it was off by 264 K (51%; +264 K), or 135 K (26%; +84 K) with graphite, against 66 K. Those figures count as 650 °C the 2 that didn't grow below that, and the 7 that didn't decompose (1 with graphite)."], "members": [{"member": "Ir(C2H4)2(acac)", "note": "None up to 923 K in RPBE. Perhaps lower in rev-vdW-DF2, r²SCAN+rVV10 and optB88-vdW. The precursor's carbon has no sink in the model's main runs, so any that stays shuts the face, and limits the growth by assumption. A lack of deposition by the precursor alone, or a window's upper end, is therefore no sign that it's stable. In the other limit, if its carbon can also become graphite with no barrier, which may be too easy, the precursor alone first goes on depositing at 150 °C in rev-vdW-DF2. Only bare C atoms and chains become graphite, so any other fragments can jam the face, and delay that by over 100 K.", "rev-vdW-DF2": 323.0, "r²SCAN+rVV10": 323.0, "optB88-vdW": 323.0}, {"member": "Ir(Me-amd)(CO)2", "note": "Perhaps lower in rev-vdW-DF2, r²SCAN+rVV10 and optB88-vdW. The precursor's carbon has no sink in the model's main runs, so any that stays shuts the face, and limits the growth by assumption. A lack of deposition by the precursor alone, or a window's upper end, is therefore no sign that it's stable. In the other limit, if its carbon can also become graphite with no barrier, which may be too easy, the precursor alone first goes on depositing at 175 °C in rev-vdW-DF2. Only bare C atoms and chains become graphite, so any other fragments can jam the face, and delay that by over 100 K.", "rev-vdW-DF2": 323.0, "r²SCAN+rVV10": 323.0, "optB88-vdW": 323.0, "RPBE": 448.0}, {"member": "Ir(acac)(CO)2", "note": "None up to 923 K in RPBE. Perhaps lower in rev-vdW-DF2, r²SCAN+rVV10 and optB88-vdW. The precursor's carbon has no sink in the model's main runs, so any that stays shuts the face, and limits the growth by assumption. A lack of deposition by the precursor alone, or a window's upper end, is therefore no sign that it's stable. In the other limit, if its carbon can also become graphite with no barrier, which may be too easy, the precursor alone first goes on depositing at 175 °C in rev-vdW-DF2. Only bare C atoms and chains become graphite, so any other fragments can jam the face, and delay that by over 100 K.", "rev-vdW-DF2": 323.0, "r²SCAN+rVV10": 323.0, "optB88-vdW": 323.0}, {"member": "Ir(acac)3", "note": "None up to 923 K in RPBE. Perhaps lower in rev-vdW-DF2, r²SCAN+rVV10 and optB88-vdW. The precursor's carbon has no sink in the model's main runs, so any that stays shuts the face, and limits the growth by assumption. A lack of deposition by the precursor alone, or a window's upper end, is therefore no sign that it's stable. In the other limit, if its carbon can also become graphite with no barrier, which may be too easy, the precursor alone first goes on depositing at 225 °C in rev-vdW-DF2. Only bare C atoms and chains become graphite, so any other fragments can jam the face, and delay that by over 100 K.", "rev-vdW-DF2": 323.0, "r²SCAN+rVV10": 323.0, "optB88-vdW": 323.0}, {"member": "Ir(hfac)(CO)2", "note": "None up to 923 K in RPBE. Perhaps lower in rev-vdW-DF2, r²SCAN+rVV10 and optB88-vdW. The precursor's carbon has no sink in the model's main runs, so any that stays shuts the face, and limits the growth by assumption. A lack of deposition by the precursor alone, or a window's upper end, is therefore no sign that it's stable. In the other limit, if its carbon can also become graphite with no barrier, which may be too easy, the precursor alone still stops up to 650 °C in rev-vdW-DF2. Other residues, or fragments that don't reach bare C, can still shut the face, so that is no sign of stability either.", "rev-vdW-DF2": 323.0, "r²SCAN+rVV10": 323.0, "optB88-vdW": 323.0}, {"member": "IrCl(CO)3", "note": "None up to 923 K in rev-vdW-DF2, r²SCAN+rVV10, optB88-vdW and RPBE. The precursor's carbon has no sink in the model's main runs, so any that stays shuts the face, and limits the growth by assumption. A lack of deposition by the precursor alone, or a window's upper end, is therefore no sign that it's stable. In the other limit, if its carbon can also become graphite with no barrier, which may be too easy, the precursor alone first goes on depositing at 200 °C in rev-vdW-DF2. Only bare C atoms and chains become graphite, so any other fragments can jam the face, and delay that by over 100 K. IrCl3 (which is assumed to be as volatile as IrI3) leaves as fast as its vapour pressure in the model allows at 525 to 600 °C in rev-vdW-DF2; 575 to 650 °C in r²SCAN+rVV10; 550 to 650 °C in optB88-vdW. That rate is an upper bound, and the pressure can be several powers of ten off, so any etching, onset or end of growth there is unsure."}], "agreement": {"margin": 25.0, "all methods but RPBE": {"on_each_member's_sign": {"agree": 5, "disagree": 0}, "on_each_pair's_order": {"agree": 0, "disagree": 0, "too_close_to_tell": 10}}, "all methods": {"on_each_member's_sign": {"agree": 5, "disagree": 0}, "on_each_pair's_order": {"agree": 0, "disagree": 0, "too_close_to_tell": 10}}, "r²SCAN+rVV10 against rev-vdW-DF2": {"on_each_member's_sign": {"agree": 5, "disagree": 0}, "on_each_pair's_order": {"agree": 0, "disagree": 0, "too_close_to_tell": 10}, "mean_difference": 0.0, "mean_absolute_difference_as_percent_of_the_mean_size": 0.0, "mean_absolute_difference_in_changes_between_members_as_percent_of_their_mean_size": null}, "optB88-vdW against rev-vdW-DF2": {"on_each_member's_sign": {"agree": 5, "disagree": 0}, "on_each_pair's_order": {"agree": 0, "disagree": 0, "too_close_to_tell": 10}, "mean_difference": 0.0, "mean_absolute_difference_as_percent_of_the_mean_size": 0.0, "mean_absolute_difference_in_changes_between_members_as_percent_of_their_mean_size": null}}}, {"quantity": "the lowest temperature at which the precursor by itself goes on depositing if its carbon can also become graphite with no barrier, in K", "methods_and_checks": ["Our own mean-field simulations of thermal ALD on one face of the film, every 25 °C from 50 to 650 °C, with rate constants from plane-wave DFT: rev-vdW-DF2's structures and vibrations, and each functional's single points. Doses are 10 Pa of the precursor for 2 s and 100 Pa of each co-reactant for 10 s. optB88-vdW is close kin to rev-vdW-DF2, and RPBE has no dispersion, which can give a molecule a false barrier to landing. The model has only the film's own surface and buries free carbon only where a quantity says so, so it can miss the decomposition that ends a real window. It assumes that by-products never return, so that an uphill cycle can run, that a dose of Si or B limits itself, and that just one layer of a compound film can react in a cycle, and mixes freely. It also assumes that H and a co-reactant's own species don't crowd the precursor's, though in DFT's layers they do. Many windows rest on that, so a note gives rev-vdW-DF2's value with shared crowding where it differs. Each cycle has its own list of steps, whose choice can change a carbon-bearing precursor's growth hundreds of times, and decide whether there is any. A full layer can jam, since a step's products need their whole size in it, which can give a false lack of growth. Growth can be very sensitive to those sizes: making one residue 7% smaller cut one cycle's a hundredfold, and giving fragments that differ only in H their own sizes, in place of one, moved some onsets by over 200 K, in several functionals alike. Growth counts as the film's where it's near its composition, the precursor doesn't go on depositing with its residues, and no one foreign solid stays favoured, with over one atom a nm² of its foreign elements on the face, through all the doses (in unlimited growth, the precursor's) of the last cycle, or of most of the last ones where they swing. One usually is after some dose, so a real film may be impure. Growth doesn't count as self-limited where a longer dose of the precursor, or of a co-reactant with Al or Zn, was found to raise the deposit steeply, to several layers. All four functionals put every checked deposition from a halide, a carbonyl or RuO4 too far uphill, by about half of its enthalpy's mean size, so a lack of growth, or etching, may be false even where they agree. This model missed our pass mark against published processes (70% of each outcome right, and temperatures within 50 K, better than guessing their median and 75% in order). So did an earlier version, whose cases guided its changes. It ran at its own doses, on flat faces, and is fitted to no case, but wasn't built blind to any. Growth counted, self-limited or not, at any temperature that the paper tried, unless one foreign solid stayed favoured. The figures are rev-vdW-DF2's. Its new cases are too few for a pass. Of 6 processes that grew the metal, it grew it in 3, but all of those are just old cases with one more dose. In 6 that grew an oxide or a nitride, it grew no metal, but nothing else either. For 7 precursors, its temperatures of decomposition were a mean 219 K from the published ones (42% of the absolute temperature; +162 K with its sign), or 120 K (23%; +40 K) if their carbon can become graphite, against 85 K for guessing their median. Many of the published ones are only upper bounds, and one is disputed. On the old cases, which are no test of the changes, it grew the metal in 19 of the 24 that did (RPBE in 4, and rev-vdW-DF2 in 2 if every adsorbate crowds every other), and wrongly in 3 of the 11 that didn't. It was off by 78 K (16%; +58 K) in 18 lowest reported temperatures of growth, against 47 K for guessing, and by 267 K (50%; +255 K) in 8 of decomposition, or 126 K (24%; +37 K) with graphite, against 86 K. Temperatures outside 50 to 650 °C count as those ends, and without graphite 9 of the 15 precursors didn't decompose below 650 °C. Most of the processes that grew the metal burn the ligands of Ru, Rh or Ir, and none confirms the model's growth from a chloride, or of a silicide or an aluminide. The model also missed our pass mark on published processes for Co, Cu, Ni, Pt, W and four nitrides, with no silicide or aluminide among them. They were listed beforehand, but the model was then changed after runs on closely related cycles, and a few weren't calculated. In rev-vdW-DF2 it grew the metal in 13 of 15 that did (7 if every adsorbate crowds every other, and 4 in RPBE), though two of those were only a Cu precursor's own decomposition. The count stayed at 13 until more of nitrogen's steps were added, which made it 14, but that came after these results had been seen, so the gain is no test. It grew the metal in just 2 of 12 more that had been set aside as poorer tests. It grew a conducting nitride in 2 of 10 that did, and only from 450 °C. Of 28 that gave an oxide, another nitride or nothing, it wrongly grew the conductor in 11 (4 with that crowding), and nothing in 14. With O₂ or O₃ as the only co-reactant, all 12 processes of Co, Cu, Ni and W really gave oxides, but it gave the metal in 7. It was off by a mean 122 K (23% of the absolute temperature; +89 K with its sign) in 11 lowest reported temperatures of growth, most of all on the nitrides, against 79 K for guessing their median. In 11 temperatures of decomposition, many only bounds and none on Cu or Ni, it was off by 264 K (51%; +264 K), or 135 K (26%; +84 K) with graphite, against 66 K. Those figures count as 650 °C the 2 that didn't grow below that, and the 7 that didn't decompose (1 with graphite)."], "members": [{"member": "Ir(C2H4)2(acac)", "note": "No temperature can be given in RPBE. With shared crowding, 448 K. The precursor's carbon has no sink in the model's main runs, so any that stays shuts the face, and limits the growth by assumption. A lack of deposition by the precursor alone, or a window's upper end, is therefore no sign that it's stable. In the other limit, if its carbon can also become graphite with no barrier, which may be too easy, the precursor alone first goes on depositing at 150 °C in rev-vdW-DF2. Only bare C atoms and chains become graphite, so any other fragments can jam the face, and delay that by over 100 K.", "rev-vdW-DF2": 423.0, "r²SCAN+rVV10": 473.0, "optB88-vdW": 423.0}, {"member": "Ir(Me-amd)(CO)2", "note": "With shared crowding, 398 K. The precursor's carbon has no sink in the model's main runs, so any that stays shuts the face, and limits the growth by assumption. A lack of deposition by the precursor alone, or a window's upper end, is therefore no sign that it's stable. In the other limit, if its carbon can also become graphite with no barrier, which may be too easy, the precursor alone first goes on depositing at 175 °C in rev-vdW-DF2. Only bare C atoms and chains become graphite, so any other fragments can jam the face, and delay that by over 100 K.", "rev-vdW-DF2": 448.0, "r²SCAN+rVV10": 498.0, "optB88-vdW": 448.0, "RPBE": 473.0}, {"member": "Ir(acac)(CO)2", "note": "The precursor's carbon has no sink in the model's main runs, so any that stays shuts the face, and limits the growth by assumption. A lack of deposition by the precursor alone, or a window's upper end, is therefore no sign that it's stable. In the other limit, if its carbon can also become graphite with no barrier, which may be too easy, the precursor alone first goes on depositing at 175 °C in rev-vdW-DF2. Only bare C atoms and chains become graphite, so any other fragments can jam the face, and delay that by over 100 K.", "rev-vdW-DF2": 448.0, "r²SCAN+rVV10": 473.0, "optB88-vdW": 448.0, "RPBE": 523.0}, {"member": "Ir(acac)3", "note": "No temperature can be given in RPBE. The precursor's carbon has no sink in the model's main runs, so any that stays shuts the face, and limits the growth by assumption. A lack of deposition by the precursor alone, or a window's upper end, is therefore no sign that it's stable. In the other limit, if its carbon can also become graphite with no barrier, which may be too easy, the precursor alone first goes on depositing at 225 °C in rev-vdW-DF2. Only bare C atoms and chains become graphite, so any other fragments can jam the face, and delay that by over 100 K.", "rev-vdW-DF2": 498.0, "r²SCAN+rVV10": 548.0, "optB88-vdW": 498.0}, {"member": "Ir(hfac)(CO)2", "note": "No temperature can be given in rev-vdW-DF2, r²SCAN+rVV10, optB88-vdW and RPBE. The precursor's carbon has no sink in the model's main runs, so any that stays shuts the face, and limits the growth by assumption. A lack of deposition by the precursor alone, or a window's upper end, is therefore no sign that it's stable. In the other limit, if its carbon can also become graphite with no barrier, which may be too easy, the precursor alone still stops up to 650 °C in rev-vdW-DF2. Other residues, or fragments that don't reach bare C, can still shut the face, so that is no sign of stability either."}, {"member": "IrCl(CO)3", "note": "The precursor's carbon has no sink in the model's main runs, so any that stays shuts the face, and limits the growth by assumption. A lack of deposition by the precursor alone, or a window's upper end, is therefore no sign that it's stable. In the other limit, if its carbon can also become graphite with no barrier, which may be too easy, the precursor alone first goes on depositing at 200 °C in rev-vdW-DF2. Only bare C atoms and chains become graphite, so any other fragments can jam the face, and delay that by over 100 K. IrCl3 (which is assumed to be as volatile as IrI3) leaves as fast as its vapour pressure in the model allows at 525 to 600 °C in rev-vdW-DF2; 575 to 650 °C in r²SCAN+rVV10; 550 to 650 °C in optB88-vdW. That rate is an upper bound, and the pressure can be several powers of ten off, so any etching, onset or end of growth there is unsure.", "rev-vdW-DF2": 473.0, "r²SCAN+rVV10": 523.0, "optB88-vdW": 498.0, "RPBE": 498.0}], "agreement": {"margin": 25.0, "all methods but RPBE": {"on_each_member's_sign": {"agree": 5, "disagree": 0}, "on_each_pair's_order": {"agree": 4, "disagree": 0, "too_close_to_tell": 6}}, "all methods": {"on_each_member's_sign": {"agree": 5, "disagree": 0}, "on_each_pair's_order": {"agree": 4, "disagree": 0, "too_close_to_tell": 6}}, "r²SCAN+rVV10 against rev-vdW-DF2": {"on_each_member's_sign": {"agree": 5, "disagree": 0}, "on_each_pair's_order": {"agree": 4, "disagree": 0, "too_close_to_tell": 6}, "mean_difference": 45.0, "mean_absolute_difference_as_percent_of_the_mean_size": 9.8, "mean_absolute_difference_in_changes_between_members_as_percent_of_their_mean_size": 28.6}, "optB88-vdW against rev-vdW-DF2": {"on_each_member's_sign": {"agree": 5, "disagree": 0}, "on_each_pair's_order": {"agree": 4, "disagree": 0, "too_close_to_tell": 6}, "mean_difference": 5.0, "mean_absolute_difference_as_percent_of_the_mean_size": 1.1, "mean_absolute_difference_in_changes_between_members_as_percent_of_their_mean_size": 28.6}, "RPBE against rev-vdW-DF2": {"on_each_member's_sign": {"agree": 3, "disagree": 0}, "on_each_pair's_order": {"agree": 0, "disagree": 0, "too_close_to_tell": 3}, "mean_difference": 41.7, "mean_absolute_difference_as_percent_of_the_mean_size": 9.1, "mean_absolute_difference_in_changes_between_members_as_percent_of_their_mean_size": null}}}, {"quantity": "the width of the film's window of self-limited growth up to 400 °C, in K (25 for each temperature in it)", "methods_and_checks": ["Our own mean-field simulations of thermal ALD on one face of the film, every 25 °C from 50 to 650 °C, with rate constants from plane-wave DFT: rev-vdW-DF2's structures and vibrations, and each functional's single points. Doses are 10 Pa of the precursor for 2 s and 100 Pa of each co-reactant for 10 s. optB88-vdW is close kin to rev-vdW-DF2, and RPBE has no dispersion, which can give a molecule a false barrier to landing. The model has only the film's own surface and buries free carbon only where a quantity says so, so it can miss the decomposition that ends a real window. It assumes that by-products never return, so that an uphill cycle can run, that a dose of Si or B limits itself, and that just one layer of a compound film can react in a cycle, and mixes freely. It also assumes that H and a co-reactant's own species don't crowd the precursor's, though in DFT's layers they do. Many windows rest on that, so a note gives rev-vdW-DF2's value with shared crowding where it differs. Each cycle has its own list of steps, whose choice can change a carbon-bearing precursor's growth hundreds of times, and decide whether there is any. A full layer can jam, since a step's products need their whole size in it, which can give a false lack of growth. Growth can be very sensitive to those sizes: making one residue 7% smaller cut one cycle's a hundredfold, and giving fragments that differ only in H their own sizes, in place of one, moved some onsets by over 200 K, in several functionals alike. Growth counts as the film's where it's near its composition, the precursor doesn't go on depositing with its residues, and no one foreign solid stays favoured, with over one atom a nm² of its foreign elements on the face, through all the doses (in unlimited growth, the precursor's) of the last cycle, or of most of the last ones where they swing. One usually is after some dose, so a real film may be impure. Growth doesn't count as self-limited where a longer dose of the precursor, or of a co-reactant with Al or Zn, was found to raise the deposit steeply, to several layers. All four functionals put every checked deposition from a halide, a carbonyl or RuO4 too far uphill, by about half of its enthalpy's mean size, so a lack of growth, or etching, may be false even where they agree. This model missed our pass mark against published processes (70% of each outcome right, and temperatures within 50 K, better than guessing their median and 75% in order). So did an earlier version, whose cases guided its changes. It ran at its own doses, on flat faces, and is fitted to no case, but wasn't built blind to any. Growth counted, self-limited or not, at any temperature that the paper tried, unless one foreign solid stayed favoured. The figures are rev-vdW-DF2's. Its new cases are too few for a pass. Of 6 processes that grew the metal, it grew it in 3, but all of those are just old cases with one more dose. In 6 that grew an oxide or a nitride, it grew no metal, but nothing else either. For 7 precursors, its temperatures of decomposition were a mean 219 K from the published ones (42% of the absolute temperature; +162 K with its sign), or 120 K (23%; +40 K) if their carbon can become graphite, against 85 K for guessing their median. Many of the published ones are only upper bounds, and one is disputed. On the old cases, which are no test of the changes, it grew the metal in 19 of the 24 that did (RPBE in 4, and rev-vdW-DF2 in 2 if every adsorbate crowds every other), and wrongly in 3 of the 11 that didn't. It was off by 78 K (16%; +58 K) in 18 lowest reported temperatures of growth, against 47 K for guessing, and by 267 K (50%; +255 K) in 8 of decomposition, or 126 K (24%; +37 K) with graphite, against 86 K. Temperatures outside 50 to 650 °C count as those ends, and without graphite 9 of the 15 precursors didn't decompose below 650 °C. Most of the processes that grew the metal burn the ligands of Ru, Rh or Ir, and none confirms the model's growth from a chloride, or of a silicide or an aluminide. The model also missed our pass mark on published processes for Co, Cu, Ni, Pt, W and four nitrides, with no silicide or aluminide among them. They were listed beforehand, but the model was then changed after runs on closely related cycles, and a few weren't calculated. In rev-vdW-DF2 it grew the metal in 13 of 15 that did (7 if every adsorbate crowds every other, and 4 in RPBE), though two of those were only a Cu precursor's own decomposition. The count stayed at 13 until more of nitrogen's steps were added, which made it 14, but that came after these results had been seen, so the gain is no test. It grew the metal in just 2 of 12 more that had been set aside as poorer tests. It grew a conducting nitride in 2 of 10 that did, and only from 450 °C. Of 28 that gave an oxide, another nitride or nothing, it wrongly grew the conductor in 11 (4 with that crowding), and nothing in 14. With O₂ or O₃ as the only co-reactant, all 12 processes of Co, Cu, Ni and W really gave oxides, but it gave the metal in 7. It was off by a mean 122 K (23% of the absolute temperature; +89 K with its sign) in 11 lowest reported temperatures of growth, most of all on the nitrides, against 79 K for guessing their median. In 11 temperatures of decomposition, many only bounds and none on Cu or Ni, it was off by 264 K (51%; +264 K), or 135 K (26%; +84 K) with graphite, against 66 K. Those figures count as 650 °C the 2 that didn't grow below that, and the 7 that didn't decompose (1 with graphite)."], "members": [{"member": "Ir(C2H4)2(acac)", "note": "The precursor's carbon has no sink in the model's main runs, so any that stays shuts the face, and limits the growth by assumption. A lack of deposition by the precursor alone, or a window's upper end, is therefore no sign that it's stable. In the other limit, if its carbon can also become graphite with no barrier, which may be too easy, the precursor alone first goes on depositing at 150 °C in rev-vdW-DF2. Only bare C atoms and chains become graphite, so any other fragments can jam the face, and delay that by over 100 K.", "rev-vdW-DF2": 0.0, "r²SCAN+rVV10": 0.0, "optB88-vdW": 0.0, "RPBE": 0.0}, {"member": "Ir(Me-amd)(CO)2", "note": "The precursor's carbon has no sink in the model's main runs, so any that stays shuts the face, and limits the growth by assumption. A lack of deposition by the precursor alone, or a window's upper end, is therefore no sign that it's stable. In the other limit, if its carbon can also become graphite with no barrier, which may be too easy, the precursor alone first goes on depositing at 175 °C in rev-vdW-DF2. Only bare C atoms and chains become graphite, so any other fragments can jam the face, and delay that by over 100 K. Growth counts as self-limited at 650 °C in RPBE, though it's unlimited at a lower temperature. Only thresholds tell the two apart, so it may still rise in step with the dose.", "rev-vdW-DF2": 0.0, "r²SCAN+rVV10": 0.0, "optB88-vdW": 0.0, "RPBE": 0.0}, {"member": "Ir(acac)(CO)2", "note": "The precursor's carbon has no sink in the model's main runs, so any that stays shuts the face, and limits the growth by assumption. A lack of deposition by the precursor alone, or a window's upper end, is therefore no sign that it's stable. In the other limit, if its carbon can also become graphite with no barrier, which may be too easy, the precursor alone first goes on depositing at 175 °C in rev-vdW-DF2. Only bare C atoms and chains become graphite, so any other fragments can jam the face, and delay that by over 100 K.", "rev-vdW-DF2": 0.0, "r²SCAN+rVV10": 0.0, "optB88-vdW": 0.0, "RPBE": 0.0}, {"member": "Ir(acac)3", "note": "The precursor's carbon has no sink in the model's main runs, so any that stays shuts the face, and limits the growth by assumption. A lack of deposition by the precursor alone, or a window's upper end, is therefore no sign that it's stable. In the other limit, if its carbon can also become graphite with no barrier, which may be too easy, the precursor alone first goes on depositing at 225 °C in rev-vdW-DF2. Only bare C atoms and chains become graphite, so any other fragments can jam the face, and delay that by over 100 K.", "rev-vdW-DF2": 0.0, "r²SCAN+rVV10": 0.0, "optB88-vdW": 0.0, "RPBE": 0.0}, {"member": "Ir(hfac)(CO)2", "note": "The precursor's carbon has no sink in the model's main runs, so any that stays shuts the face, and limits the growth by assumption. A lack of deposition by the precursor alone, or a window's upper end, is therefore no sign that it's stable. In the other limit, if its carbon can also become graphite with no barrier, which may be too easy, the precursor alone still stops up to 650 °C in rev-vdW-DF2. Other residues, or fragments that don't reach bare C, can still shut the face, so that is no sign of stability either.", "rev-vdW-DF2": 0.0, "r²SCAN+rVV10": 0.0, "optB88-vdW": 0.0, "RPBE": 0.0}, {"member": "IrCl(CO)3", "note": "The precursor's carbon has no sink in the model's main runs, so any that stays shuts the face, and limits the growth by assumption. A lack of deposition by the precursor alone, or a window's upper end, is therefore no sign that it's stable. In the other limit, if its carbon can also become graphite with no barrier, which may be too easy, the precursor alone first goes on depositing at 200 °C in rev-vdW-DF2. Only bare C atoms and chains become graphite, so any other fragments can jam the face, and delay that by over 100 K. IrCl3 (which is assumed to be as volatile as IrI3) leaves as fast as its vapour pressure in the model allows at 525 to 600 °C in rev-vdW-DF2; 575 to 650 °C in r²SCAN+rVV10; 550 to 650 °C in optB88-vdW. That rate is an upper bound, and the pressure can be several powers of ten off, so any etching, onset or end of growth there is unsure. At 175 to 225 °C in rev-vdW-DF2; 200 to 275 °C in r²SCAN+rVV10; 150 to 225 °C in optB88-vdW growth counts as unlimited only because it's over 30 atoms a nm². It may be saturated, since one layer of Si or B can reduce about 70. Growth counts as self-limited at 225 to 250 °C in RPBE, though it's unlimited at a lower temperature. Only thresholds tell the two apart, so it may still rise in step with the dose.", "rev-vdW-DF2": 0.0, "r²SCAN+rVV10": 0.0, "optB88-vdW": 0.0, "RPBE": 0.0}, {"member": "IrCl3", "note": "With shared crowding, 0 K. At 225 °C rev-vdW-DF2 favours solid Si after SiH4, by 2.17 eV an atom. The model keeps such atoms on top, for another dose to remove, so a real film may be less pure, or that solid. In rev-vdW-DF2, if it is as volatile as IrI3, IrCl3's dose is over 10,000 times its vapour pressure at 50 to 600 °C, so it would probably just condense there. The model doesn't let it, so any growth there may be false.", "rev-vdW-DF2": 100.0, "optB88-vdW": 100.0, "RPBE": 0.0}, {"member": "IrF6", "note": "With shared crowding, 0 K. At 375 °C rev-vdW-DF2 favours solid Si after SiH4, by 2.37 eV an atom. The model keeps such atoms on top, for another dose to remove, so a real film may be less pure, or that solid. IrF4 or IrF5 leaves as fast as its vapour pressure in the model allows at 100 °C in rev-vdW-DF2; 50 °C in r²SCAN+rVV10. That rate is an upper bound, and the pressure can be several powers of ten off, so any etching, onset or end of growth there is unsure. Up to 400 °C the film is etched as IrF4 in only some functionals (350 to 400 °C in RPBE), so that may be their error.", "rev-vdW-DF2": 100.0, "r²SCAN+rVV10": 25.0, "optB88-vdW": 100.0, "RPBE": 25.0}]}]}